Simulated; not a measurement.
{"series": "Paramagnetic defects on a site of Ti in tetragonal SrTiO₃, at the charge -2", "what_changes": "what is there (a small v is a vacancy)", "about": "These values are gathered from the members' own records, and the series may have further members that aren't given here. A pair of members is compared in the methods that have both. The methods disagree on it if two put it in opposite orders, each by more than any stated margin, and it's otherwise too close to tell if one is within that margin. Signs are counted likewise. A percentage is null where the mean size is within the margin. Agreement between methods doesn't show that they're right.", "quantities": [{"quantity": "the principal hyperfine coupling of ¹⁷O, for the shell and along the axis where it's largest in HSE06, in MHz", "methods_and_checks": ["These are calculated by DFT in VASP, in HSE06, a dielectric-dependent PBE0, r²SCAN and PBEsol, all at HSE06's static structure, with no spin–orbit coupling. Even in the hybrids, a small isotropic part can be off by tens of per cent or more for that reason, as each record's tests on radicals show. Each cell has one k-point. For the same spin density a coupling goes as 1/S. Against measured couplings, HSE06's median error in size was 7% for nuclei other than transition-metal guests' own, which passed our check, and 39% for those, which missed it: d³ and d⁵ ions were too small, and the d⁷ and d⁸ ions of Co, Ni and Cu too large."], "members": [{"member": "Ag_Ti, S = 1/2", "note": "its own record has a further note", "HSE06": -113.0, "DD-PBE0": -111.0, "r²SCAN": -116.0, "PBEsol": -102.0}, {"member": "Au_Ti, S = 1/2", "note": "its own record has a further note; never the lowest charge", "HSE06": -108.0, "DD-PBE0": -105.0, "r²SCAN": -108.0, "PBEsol": -96.2}, {"member": "Co_Ti, S = 3/2", "note": "its own record has a further note", "HSE06": -20.1, "DD-PBE0": -20.7, "r²SCAN": -22.5, "PBEsol": -23.2}, {"member": "Cu_Ti, S = 1/2", "note": "its own record has a further note; the PAW file's error in its metal's a is large", "HSE06": -70.1, "DD-PBE0": -73.6, "r²SCAN": -81.9, "PBEsol": -80.3}, {"member": "Mn_Ti, S = 5/2", "note": "its own record has a further note", "HSE06": -11.7, "DD-PBE0": -11.9, "r²SCAN": -12.9, "PBEsol": -11.7}, {"member": "Ni_Ti, S = 1", "note": "its own record has a further note; the PAW file's error in its metal's a is large", "HSE06": -32.0, "DD-PBE0": -33.3, "r²SCAN": -35.2, "PBEsol": -37.9}, {"member": "Pd_Ti, S = 1", "note": "its own record has a further note; the PAW file's error in its metal's a is large", "HSE06": -56.5, "DD-PBE0": -56.2, "r²SCAN": -57.8, "PBEsol": -54.9}], "agreement": {"margin": 1.0, "all methods": {"on_each_member's_sign": {"agree": 7, "disagree": 0}, "on_each_pair's_order": {"agree": 21, "disagree": 0}}, "DD-PBE0 against HSE06": {"on_each_member's_sign": {"agree": 7, "disagree": 0}, "on_each_pair's_order": {"agree": 21, "disagree": 0}, "mean_difference": -0.0429, "mean_absolute_difference_as_percent_of_the_mean_size": 2.6, "mean_absolute_difference_in_changes_between_members_as_percent_of_their_mean_size": 5.2}, "r²SCAN against HSE06": {"on_each_member's_sign": {"agree": 7, "disagree": 0}, "on_each_pair's_order": {"agree": 21, "disagree": 0}, "mean_difference": -3.27, "mean_absolute_difference_as_percent_of_the_mean_size": 5.6, "mean_absolute_difference_in_changes_between_members_as_percent_of_their_mean_size": 7.9}, "PBEsol against HSE06": {"on_each_member's_sign": {"agree": 7, "disagree": 0}, "on_each_pair's_order": {"agree": 21, "disagree": 0}, "mean_difference": 0.743, "mean_absolute_difference_as_percent_of_the_mean_size": 10.6, "mean_absolute_difference_in_changes_between_members_as_percent_of_their_mean_size": 20.2}}}, {"quantity": "the principal hyperfine coupling of ⁸⁷Sr, for the shell and along the axis where it's largest in HSE06, in MHz", "methods_and_checks": ["These are calculated by DFT in VASP, in HSE06, a dielectric-dependent PBE0, r²SCAN and PBEsol, all at HSE06's static structure, with no spin–orbit coupling. Even in the hybrids, a small isotropic part can be off by tens of per cent or more for that reason, as each record's tests on radicals show. Each cell has one k-point. For the same spin density a coupling goes as 1/S. Against measured couplings, HSE06's median error in size was 7% for nuclei other than transition-metal guests' own, which passed our check, and 39% for those, which missed it: d³ and d⁵ ions were too small, and the d⁷ and d⁸ ions of Co, Ni and Cu too large."], "members": [{"member": "Ag_Ti, S = 1/2", "note": "its own record has a further note", "HSE06": 0.55, "DD-PBE0": 0.54, "r²SCAN": 0.97, "PBEsol": 0.59}, {"member": "Au_Ti, S = 1/2", "note": "its own record has a further note; never the lowest charge", "HSE06": 0.69, "DD-PBE0": 0.67, "r²SCAN": 1.17, "PBEsol": 0.72}], "agreement": {"margin": 1.0, "all methods": {"on_each_member's_sign": {"agree": 0, "disagree": 0, "too_close_to_tell": 2}, "on_each_pair's_order": {"agree": 0, "disagree": 0, "too_close_to_tell": 1}}, "DD-PBE0 against HSE06": {"on_each_member's_sign": {"agree": 0, "disagree": 0, "too_close_to_tell": 2}, "on_each_pair's_order": {"agree": 0, "disagree": 0, "too_close_to_tell": 1}, "mean_difference": -0.015, "mean_absolute_difference_as_percent_of_the_mean_size": null, "mean_absolute_difference_in_changes_between_members_as_percent_of_their_mean_size": null}, "r²SCAN against HSE06": {"on_each_member's_sign": {"agree": 0, "disagree": 0, "too_close_to_tell": 2}, "on_each_pair's_order": {"agree": 0, "disagree": 0, "too_close_to_tell": 1}, "mean_difference": 0.45, "mean_absolute_difference_as_percent_of_the_mean_size": null, "mean_absolute_difference_in_changes_between_members_as_percent_of_their_mean_size": null}, "PBEsol against HSE06": {"on_each_member's_sign": {"agree": 0, "disagree": 0, "too_close_to_tell": 2}, "on_each_pair's_order": {"agree": 0, "disagree": 0, "too_close_to_tell": 1}, "mean_difference": 0.035, "mean_absolute_difference_as_percent_of_the_mean_size": null, "mean_absolute_difference_in_changes_between_members_as_percent_of_their_mean_size": null}}}, {"quantity": "the principal hyperfine coupling of ⁴⁷Ti, for the shell and along the axis where it's largest in HSE06, in MHz", "methods_and_checks": ["These are calculated by DFT in VASP, in HSE06, a dielectric-dependent PBE0, r²SCAN and PBEsol, all at HSE06's static structure, with no spin–orbit coupling. Even in the hybrids, a small isotropic part can be off by tens of per cent or more for that reason, as each record's tests on radicals show. Each cell has one k-point. For the same spin density a coupling goes as 1/S. Against measured couplings, HSE06's median error in size was 7% for nuclei other than transition-metal guests' own, which passed our check, and 39% for those, which missed it: d³ and d⁵ ions were too small, and the d⁷ and d⁸ ions of Co, Ni and Cu too large."], "members": [{"member": "Ag_Ti, S = 1/2", "note": "its own record has a further note", "HSE06": -12.8, "DD-PBE0": -13.1, "r²SCAN": -15.4, "PBEsol": -13.4}, {"member": "Au_Ti, S = 1/2", "note": "its own record has a further note; never the lowest charge", "HSE06": -10.0, "DD-PBE0": -10.2, "r²SCAN": -11.9, "PBEsol": -10.8}, {"member": "Co_Ti, S = 3/2", "note": "its own record has a further note", "HSE06": -1.56, "DD-PBE0": -1.69, "r²SCAN": -2.05, "PBEsol": -2.51}, {"member": "Cu_Ti, S = 1/2", "note": "its own record has a further note; the PAW file's error in its metal's a is large", "HSE06": -7.47, "DD-PBE0": -8.46, "r²SCAN": -10.8, "PBEsol": -10.9}, {"member": "Mn_Ti, S = 5/2", "note": "its own record has a further note", "HSE06": -0.51, "DD-PBE0": -0.51, "r²SCAN": -0.63, "PBEsol": -0.51}, {"member": "Ni_Ti, S = 1", "note": "its own record has a further note; the PAW file's error in its metal's a is large", "HSE06": -2.81, "DD-PBE0": -3.13, "r²SCAN": -3.67, "PBEsol": -4.47}, {"member": "Pd_Ti, S = 1", "note": "its own record has a further note; the PAW file's error in its metal's a is large", "HSE06": -4.88, "DD-PBE0": -5.08, "r²SCAN": -5.76, "PBEsol": -5.72}], "agreement": {"margin": 1.0, "all methods": {"on_each_member's_sign": {"agree": 6, "disagree": 0, "too_close_to_tell": 1}, "on_each_pair's_order": {"agree": 20, "disagree": 0, "too_close_to_tell": 1}}, "DD-PBE0 against HSE06": {"on_each_member's_sign": {"agree": 6, "disagree": 0, "too_close_to_tell": 1}, "on_each_pair's_order": {"agree": 21, "disagree": 0}, "mean_difference": -0.306, "mean_absolute_difference_as_percent_of_the_mean_size": 5.3, "mean_absolute_difference_in_changes_between_members_as_percent_of_their_mean_size": 5.9}, "r²SCAN against HSE06": {"on_each_member's_sign": {"agree": 6, "disagree": 0, "too_close_to_tell": 1}, "on_each_pair's_order": {"agree": 21, "disagree": 0}, "mean_difference": -1.45, "mean_absolute_difference_as_percent_of_the_mean_size": 25.4, "mean_absolute_difference_in_changes_between_members_as_percent_of_their_mean_size": 25.5}, "PBEsol against HSE06": {"on_each_member's_sign": {"agree": 6, "disagree": 0, "too_close_to_tell": 1}, "on_each_pair's_order": {"agree": 20, "disagree": 0, "too_close_to_tell": 1}, "mean_difference": -1.18, "mean_absolute_difference_as_percent_of_the_mean_size": 20.7, "mean_absolute_difference_in_changes_between_members_as_percent_of_their_mean_size": 21.5}}}]}